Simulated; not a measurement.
{"material": "Pm-3m HoHg(100) on P4/nmm BaHfN₂(001)", "family": "metals on semiconductors and insulators", "design": {"substrate": "BaHfN2", "film": "HoHg", "fit": 1}, "method": "One abrupt interface between two stoichiometric slabs in vacuum, at 0 K, with the film strained to the substrate. Indices are on the axes of each space group's standard setting. Each crystal was relaxed beforehand in r²SCAN+rVV10 in VASP. The learned potential PET-MAD ranked its faces and endings, and with D3 chose the arrangement, and but for magnetic metals and some other magnets set the film's thinning and inner displacements and each slab's far face, which DFT holds as they are. r²SCAN+rVV10 in our DFT code (PAW, 480 eV, dipole correction) relaxed up to 6 Å on each side of the interface, and the same atoms of each slab alone, for up to three pairs of endings. The values are those of the pair with the highest work of separation less the cost of its two cuts, which is the potential's less what the bare slabs gain in DFT. Band edges are those of the unstrained bulk crystals in HSE06, plus any spin–orbit shift from r²SCAN in VASP, lined up by the atoms' potentials in each slab's middle, and followed to the interface along any field there.", "check_against_measurements": {"summary": "The barriers were compared with published measurements on 249 pairs, whatever face was measured and with a pair's two barriers related by its measured gap, and were 0.45 eV off for electrons and 0.53 for holes (root mean square), with the largest misses on wide gaps. Their differences between two substrates under one metal beat predicting none, though for electrons only narrowly without the gaps of over 5 eV, but those between two metals on one substrate didn't: they were 0.44 eV off against 0.38, though 70% of those measured at 0.2 eV or more had the right sign. The works were compared with those of 62 pairs, mostly from liquid drops on ceramics or glass and then raised by 28% (the median by which the solid metals' calculated surface energies exceed their liquids' measured surface tensions), and were 0.76 J/m² too high on average, most of all on nitrides, SiC and diamond, and their differences were worse than predicting none (1.04 against 0.54 J/m²). The dipole is unchecked. Where two metals' barriers were calculated to differ by 0.65 eV or more, the measured difference was typically a third of that, so a ranking of metals is the calculation's, and may not hold in real contacts. The 25 electron barriers that were calculated at 0.6 eV or less, with 1.5 eV or more for holes, were 0.5 eV too low on average. About a fifth of the library was added after this comparison: most of its magnets, ordered alloys and semimetals, every crystal of over 24 atoms, and those with Pr, Nd or a noble gas. Eleven electron barriers with those metals, seven of them Cr's, were then 0.77 eV off, or 0.43 without Cr on BN, which was 2.2 eV too low. Three more were stopped unfinished.", "properties": {"electron barrier": {"bar": "missed, with an error in a change of substrate of 0.63 eV, against a bar of 0.40 and 1.31 for predicting no change", "least_change_taken_as_resolved": "0.65 eV"}, "hole barrier": {"bar": "missed, with an error in a change of substrate of 0.80 eV, against a bar of 0.40 and 1.71 for predicting no change", "least_change_taken_as_resolved": "0.8 eV"}}, "failed": {"a barrier's change between two metals on one substrate": "an error of 0.44 eV, against a bar of 0.40 and 0.38 for predicting no change", "work of separation": "an error in a change of 1.04 J/m², against a bar of 0.45 and 0.54 for predicting no change"}}, "known_limit": "Against measurements of liquid metals on crystals with a gap, this method's works of separation did worse than predicting no change. They are those of ideal, clean faces, and can be many times the measured ones, above all on diamond, SiC and nitrides. Where our DFT code holds a lanthanide's 4f shell in the core, it uses pslibrary's PAW files with an added f projector. That projector was set by agreement with VASP, so a repeat in VASP isn't wholly independent.", "warnings": ["The 4f electrons of Ho are held in the core, as for a trivalent atom, by pslibrary's PAW files with an added f projector that was set by agreement with VASP.", "Nothing tests how far the two crystals would react in time, or whether this interface could be grown. Other faces, endings or oxygen contents can give very different values."], "caution": "Some of these results are doubtful; see the notes after them.", "substrate": {"formula": "BaHfN2", "space_group": "P4/nmm", "lattice_lengths_A": [4.123, 4.123, 8.356], "face": "(001)", "cells_in_the_ending": 1, "outer_planes_before_relaxing": "BaN, Hf at 2.2 Å, N₂ at 2.9 Å", "on_the_relaxed_bare_face": "each element's outermost atom lies at a depth of 0.0 Å for Ba, 0.3 Å for N and 2.3 Å for Hf", "hse06_gap_eV": 2.14, "r2scan_rvv10_gap_without_spin_orbit_coupling_eV": 1.6, "spin_orbit_coupling_included": true, "bare_ionisation_energy_eV": 2.51, "bare_electron_affinity_eV": 0.37}, "film": {"formula": "HoHg", "space_group": "Pm-3m", "lattice_lengths_A": [3.66, 3.66, 3.66], "face": "(100)", "cells_in_the_ending": 1, "outer_planes_before_relaxing": "Ho, Hg at 1.8 Å", "on_the_relaxed_bare_face": "each element's outermost atom lies at a depth of 0.0 Å for Ho and 1.4 Å for Hg", "note": "The lattice lengths are the unstrained crystal's, and the bare levels the strained film's.", "bare_work_function_eV": 3.42}, "fit": "5 cells of HoHg(100) on 4 of BaHfN₂(001), with [02-1] along [100], in 68.0 Å² and 136 atoms; the film is strained by +0.8% and +0.8% in the plane and −0.9% along its normal", "values": {"electron_barrier_eV": 0.01, "hole_barrier_eV": 2.13, "work_of_separation_J_per_m2": 1.4, "shortest_distance_across_A": 2.27, "interface_dipole_eV": 3.04}, "standard_errors": {"electron_barrier_eV": 0.2, "hole_barrier_eV": 0.2, "interface_dipole_eV": 0.2}, "definitions": {"electron_barrier_eV": "The substrate's conduction edge less the Fermi level.", "hole_barrier_eV": "The Fermi level less the substrate's valence edge.", "work_of_separation_J_per_m2": "The energy to part the interface into two relaxed slabs, with the film still strained.", "shortest_distance_across_A": "The shortest distance between an atom of the substrate and one of the film.", "interface_dipole_eV": "How far joining raises the film's levels against the substrate's, from where a common vacuum level puts them.", "standard_errors": "Rough allowances for tied endings, a field in a slab, charge in r²SCAN's bands or a semimetal's gap on the k-mesh. They aren't statistical, and leave out the method's own error."}, "search": ["the learned potential PET-MAD, with D3's dispersion, relaxed 32 placings of 2 pairs of endings, and has a work of separation of 1.39 J/m² for this one", "BaHfN₂ ends, before relaxing and in one cell of its face, in BaN, Hf at 2.2 Å, N₂ at 2.9 Å", "HoHg ends, before relaxing and in one cell of its face, in Ho, Hg at 1.8 Å", "the potential has no spin, and was given Y in place of Ho"], "other_endings": ["in the same DFT with HoHg ending in Hg, Ho at 1.8 Å, which ranks 0.68 J/m² behind: electron barrier 1.78 eV, hole barrier 0.36 eV, dipole +2.22 eV and work of separation 0.77 J/m², with a bare work function of 4.38 eV for HoHg and Hg–N nearest across (its joined cell's furthest atom, of Hg, moved 0.43 Å; less sure, for charge in r²SCAN's own bands)"], "bonding": "shortest distance across 2.27 Å (Ho–N, the film's atom first); contacts within 1.17 times their covalent radii and 0.7 Å of both atoms' shortest: Ho–N 5.9 per nm² at 2.27–2.29 Å, Hg–Ba 4.4 per nm² at 3.50–3.77 Å, Ho–Ba 1.5 per nm² at 3.69 Å", "structure": {"cell_A": [[8.246, 0.0, 0.0], [0.0, 8.246, 0.0], [0.0, 0.0, 51.2]], "symbols": "Ba N Hf N N Hf N Ba Ba N Hf N N Hf N Ba Ba N Hf N N Hf N Ba Ba N Hf N N Hf N Ba Ba N Hf N N Hf N Ba Ba N Hf N N Hf N Ba Ba N Hf N N Hf N Ba Ba N Hf N N Hf N Ba Ba N Hf N N Hf N Ba Ba N Hf N N Hf N Ba Ba N Hf N N Hf N Ba Ba N Hf N N Hf N Ba Hg Ho Hg Ho Hg Ho Hg Ho Hg Ho Hg Ho Hg Ho Hg Ho Hg Ho Hg Ho Hg Ho Hg Ho Hg Ho Hg Ho Hg Ho Hg Ho Hg Ho Hg Ho Hg Ho Hg Ho", "substrate_atoms": 96, "positions_from_the_learned_potential_A": [[0.0, 2.06, 6.66], [2.05, 8.24, 7.0], [2.06, 8.24, 8.97], [0.0, 8.24, 9.69], [2.06, 2.06, 9.69], [0.0, 2.06, 10.4], [0.0, 2.06, 12.38], [2.06, 0.0, 12.6], [0.0, 2.06, 15.13], [2.06, 0.0, 15.35], [2.06, 0.0, 17.33], [0.0, 0.0, 18.04], [2.06, 2.06, 18.04], [0.0, 2.06, 18.75], [0.0, 2.06, 20.73], [2.06, 0.0, 20.95], [0.0, 2.06, 23.48], [2.06, 0.0, 23.7], [2.07, 8.25, 25.67], [0.0, 0.01, 26.38], [2.07, 2.06, 26.42], [0.02, 2.05, 27.12], [8.24, 2.03, 29.14], [2.13, 8.19, 29.14], [0.0, 6.18, 6.66], [2.05, 4.12, 7.0], [2.06, 4.12, 8.97], [0.0, 4.12, 9.69], [2.06, 6.18, 9.69], [0.0, 6.18, 10.4], [0.0, 6.18, 12.38], [2.06, 4.12, 12.6], [0.0, 6.18, 15.13], [2.06, 4.12, 15.35], [2.06, 4.12, 17.33], [0.0, 4.12, 18.04], [2.06, 6.18, 18.04], [0.0, 6.18, 18.75], [0.0, 6.18, 20.73], [2.06, 4.12, 20.95], [0.0, 6.18, 23.48], [2.06, 4.12, 23.7], [2.06, 4.13, 25.68], [8.24, 4.12, 26.45], [2.07, 6.19, 26.45], [8.24, 6.21, 27.09], [8.21, 6.27, 29.09], [2.01, 4.16, 29.22], [4.13, 2.06, 6.66], [6.18, 8.24, 7.0], [6.18, 8.24, 8.97], [4.12, 8.24, 9.69], [6.19, 2.06, 9.69], [4.12, 2.06, 10.4], [4.12, 2.06, 12.38], [6.18, 0.0, 12.6], [4.12, 2.06, 15.13], [6.18, 0.0, 15.35], [6.18, 0.0, 17.33], [4.12, 0.0, 18.04], [6.18, 2.06, 18.04], [4.12, 2.06, 18.75], [4.12, 2.06, 20.73], [6.18, 0.0, 20.95], [4.12, 2.06, 23.48], [6.18, 0.0, 23.7], [6.18, 0.01, 25.67], [4.12, 0.0, 26.48], [6.18, 2.06, 26.47], [4.11, 2.08, 27.14], [4.1, 2.06, 29.17], [6.13, 0.05, 29.08], [4.13, 6.18, 6.66], [6.18, 4.12, 7.0], [6.18, 4.12, 8.97], [4.12, 4.12, 9.69], [6.19, 6.18, 9.69], [4.12, 6.18, 10.4], [4.12, 6.18, 12.38], [6.18, 4.12, 12.6], [4.12, 6.18, 15.13], [6.18, 4.12, 15.35], [6.18, 4.12, 17.33], [4.12, 4.12, 18.04], [6.18, 6.18, 18.04], [4.12, 6.18, 18.75], [4.12, 6.18, 20.73], [6.18, 4.12, 20.95], [4.12, 6.18, 23.48], [6.18, 4.12, 23.7], [6.19, 4.12, 25.67], [4.13, 4.12, 26.41], [6.18, 6.19, 26.4], [4.14, 6.16, 27.13], [4.19, 6.15, 29.15], [6.25, 4.09, 29.13], [4.77, 3.27, 44.54], [5.6, 5.75, 42.89], [4.78, 3.29, 41.01], [5.6, 5.75, 39.16], [4.78, 3.28, 37.34], [5.66, 5.86, 35.27], [4.44, 3.42, 34.03], [4.4, 6.03, 31.44], [6.42, 8.22, 44.54], [7.25, 2.45, 42.89], [6.43, 8.23, 41.01], [7.25, 2.46, 39.16], [6.43, 8.23, 37.34], [7.17, 2.5, 35.34], [6.04, 0.07, 32.97], [8.22, 1.9, 31.44], [1.47, 1.63, 44.54], [2.3, 4.1, 42.89], [1.48, 1.64, 41.01], [2.3, 4.11, 39.16], [1.48, 1.63, 37.34], [2.32, 4.12, 35.92], [1.56, 1.79, 34.07], [1.63, 4.57, 33.03], [3.12, 6.57, 44.54], [3.95, 0.8, 42.89], [3.13, 6.59, 41.01], [3.95, 0.81, 39.16], [3.13, 6.58, 37.34], [4.01, 0.64, 35.4], [2.33, 7.66, 32.66], [4.0, 1.98, 31.47], [8.07, 4.92, 44.54], [0.65, 7.4, 42.89], [8.08, 4.94, 41.01], [0.65, 7.4, 39.16], [8.07, 4.93, 37.34], [0.59, 7.36, 35.32], [6.8, 4.27, 32.61], [8.08, 6.56, 31.33]], "relaxed_positions_A": [[0.0, 2.06, 6.66], [2.05, 8.24, 7.0], [2.06, 8.24, 8.97], [0.0, 8.24, 9.69], [2.06, 2.06, 9.69], [0.0, 2.06, 10.4], [0.0, 2.06, 12.38], [2.06, 0.0, 12.6], [0.0, 2.06, 15.13], [2.06, 0.0, 15.35], [2.06, 0.0, 17.33], [0.0, 0.0, 18.04], [2.06, 2.06, 18.04], [0.0, 2.06, 18.75], [0.0, 2.06, 20.73], [2.06, 0.0, 20.95], [0.0, 2.06, 23.48], [2.06, 0.0, 23.7], [2.06, 8.25, 25.67], [-0.01, 0.01, 26.38], [2.05, 2.06, 26.4], [-0.01, 2.06, 27.11], [8.23, 2.06, 29.11], [2.06, 8.22, 29.16], [0.0, 6.18, 6.66], [2.05, 4.12, 7.0], [2.06, 4.12, 8.97], [0.0, 4.12, 9.69], [2.06, 6.18, 9.69], [0.0, 6.18, 10.4], [0.0, 6.18, 12.38], [2.06, 4.12, 12.6], [0.0, 6.18, 15.13], [2.06, 4.12, 15.35], [2.06, 4.12, 17.33], [0.0, 4.12, 18.04], [2.06, 6.18, 18.04], [0.0, 6.18, 18.75], [0.0, 6.18, 20.73], [2.06, 4.12, 20.95], [0.0, 6.18, 23.48], [2.06, 4.12, 23.7], [2.05, 4.13, 25.68], [8.23, 4.12, 26.4], [2.06, 6.19, 26.41], [8.23, 6.2, 27.09], [8.21, 6.24, 29.07], [1.99, 4.18, 29.23], [4.13, 2.06, 6.66], [6.18, 8.24, 7.0], [6.18, 8.24, 8.97], [4.12, 8.24, 9.69], [6.19, 2.06, 9.69], [4.12, 2.06, 10.4], [4.12, 2.06, 12.38], [6.18, 0.0, 12.6], [4.12, 2.06, 15.13], [6.18, 0.0, 15.35], [6.18, 0.0, 17.33], [4.12, 0.0, 18.04], [6.18, 2.06, 18.04], [4.12, 2.06, 18.75], [4.12, 2.06, 20.73], [6.18, 0.0, 20.95], [4.12, 2.06, 23.48], [6.18, 0.0, 23.7], [6.17, 0.01, 25.67], [4.11, 0.0, 26.42], [6.17, 2.06, 26.42], [4.1, 2.07, 27.13], [4.09, 2.04, 29.13], [6.13, 0.02, 29.18], [4.13, 6.18, 6.66], [6.18, 4.12, 7.0], [6.18, 4.12, 8.97], [4.12, 4.12, 9.69], [6.19, 6.18, 9.69], [4.12, 6.18, 10.4], [4.12, 6.18, 12.38], [6.18, 4.12, 12.6], [4.12, 6.18, 15.13], [6.18, 4.12, 15.35], [6.18, 4.12, 17.33], [4.12, 4.12, 18.04], [6.18, 6.18, 18.04], [4.12, 6.18, 18.75], [4.12, 6.18, 20.73], [6.18, 4.12, 20.95], [4.12, 6.18, 23.48], [6.18, 4.12, 23.7], [6.18, 4.12, 25.67], [4.12, 4.12, 26.4], [6.17, 6.18, 26.37], [4.13, 6.17, 27.12], [4.17, 6.16, 29.12], [6.2, 4.09, 29.22], [4.89, 3.25, 44.38], [5.72, 5.73, 42.72], [4.89, 3.26, 40.85], [5.72, 5.73, 38.99], [4.89, 3.26, 37.18], [5.75, 5.86, 35.23], [4.58, 3.31, 33.96], [4.36, 6.0, 31.38], [6.54, 8.2, 44.38], [7.36, 2.43, 42.72], [6.54, 8.21, 40.85], [7.37, 2.43, 38.99], [6.54, 8.2, 37.18], [7.27, 2.48, 35.28], [6.04, 0.09, 32.94], [8.19, 1.9, 31.4], [1.59, 1.6, 44.38], [2.42, 4.08, 42.72], [1.6, 1.61, 40.85], [2.42, 4.08, 38.99], [1.59, 1.61, 37.18], [2.45, 4.12, 35.78], [1.63, 1.79, 33.96], [1.71, 4.53, 32.89], [3.24, 6.55, 44.38], [4.07, 0.78, 42.72], [3.24, 6.56, 40.85], [4.07, 0.78, 38.99], [3.24, 6.56, 37.18], [4.09, 0.62, 35.36], [2.32, 7.64, 32.62], [3.94, 2.01, 31.4], [8.19, 4.9, 44.38], [0.77, 7.37, 42.72], [8.19, 4.91, 40.85], [0.77, 7.38, 38.99], [8.19, 4.91, 37.18], [0.73, 7.34, 35.33], [6.87, 4.35, 32.64], [8.08, 6.59, 31.32]], "largest_force_eV_per_A": 0.033}, "notes_on_the_results": {"warnings": ["The Fermi level has reached r²SCAN's own conduction band, whose carriers hold it back, so the barriers are less sure. The edges are read just behind the relaxed atoms.", "The joined cell has rearranged, moving an atom of Hg in HoHg by 1.7 Å, and another search could end elsewhere."]}, "run_times": ["structure search with the learned potential PET-MAD and D3 (136 atoms): 165 s on 16 vCPUs (Intel Xeon).", "r²SCAN+rVV10 potentials and edges of a bulk crystal in our DFT code (8 atoms): 6 s on 16 vCPUs (AMD EPYC).", "HSE06 band edges of a bulk crystal in our DFT code (8 atoms): 8 s on 16 vCPUs (Intel Xeon).", "r²SCAN+rVV10 relaxation of a slab in our DFT code (136 atoms): 6,077 s on 16 vCPUs (Intel Xeon).", "r²SCAN+rVV10 single point of a slab in our DFT code, 2 runs (40 to 136 atoms): 205 to 6,563 s each on 16 vCPUs (Intel Xeon).", "r²SCAN+rVV10 relaxation of a slab in our DFT code, 3 runs (40 to 96 atoms): 43 to 255 s each on 16 vCPUs (AMD EPYC, Intel Xeon).", "r²SCAN+rVV10 single point of a slab in our DFT code, 3 runs (40 to 136 atoms): 57 to 832 s each on 16 vCPUs (Intel Xeon).", "r²SCAN+rVV10 relaxation of a slab in our DFT code (136 atoms): 3,435 s on 16 vCPUs (Intel Xeon)."]}